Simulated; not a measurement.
{"material": "P6₃/mmc ZrNi₃(0001) on P2₁/m HfSe₃(001)", "family": "metals on semiconductors and insulators", "design": {"substrate": "HfSe3", "film": "ZrNi3", "fit": 1}, "method": "One abrupt interface between two stoichiometric slabs in vacuum, at 0 K, with the film strained to the substrate. Indices are on the axes of each space group's standard setting. Each crystal was relaxed beforehand in r²SCAN+rVV10 in VASP. The learned potential PET-MAD ranked its faces and endings, and with D3 chose the arrangement, and but for magnetic metals and some other magnets set the film's thinning and inner displacements and each slab's far face, which DFT holds as they are. r²SCAN+rVV10 in our DFT code (PAW, 480 eV, dipole correction) relaxed up to 6 Å on each side of the interface, and the same atoms of each slab alone, for up to three pairs of endings. The values are those of the pair with the highest work of separation less the cost of its two cuts, which is the potential's less what the bare slabs gain in DFT. Band edges are those of the unstrained bulk crystals in HSE06, plus any spin–orbit shift from r²SCAN in VASP, lined up by the atoms' potentials in each slab's middle, and followed to the interface along any field there.", "check_against_measurements": {"summary": "The barriers were compared with published measurements on 249 pairs, whatever face was measured and with a pair's two barriers related by its measured gap, and were 0.45 eV off for electrons and 0.53 for holes (root mean square), with the largest misses on wide gaps. Their differences between two substrates under one metal beat predicting none, though for electrons only narrowly without the gaps of over 5 eV, but those between two metals on one substrate didn't: they were 0.44 eV off against 0.38, though 70% of those measured at 0.2 eV or more had the right sign. The works were compared with those of 62 pairs, mostly from liquid drops on ceramics or glass and then raised by 28% (the median by which the solid metals' calculated surface energies exceed their liquids' measured surface tensions), and were 0.76 J/m² too high on average, most of all on nitrides, SiC and diamond, and their differences were worse than predicting none (1.04 against 0.54 J/m²). The dipole is unchecked. Where two metals' barriers were calculated to differ by 0.65 eV or more, the measured difference was typically a third of that, so a ranking of metals is the calculation's, and may not hold in real contacts. The 25 electron barriers that were calculated at 0.6 eV or less, with 1.5 eV or more for holes, were 0.5 eV too low on average. About a fifth of the library was added after this comparison: most of its magnets, ordered alloys and semimetals, every crystal of over 24 atoms, and those with Pr, Nd or a noble gas. Eleven electron barriers with those metals, seven of them Cr's, were then 0.77 eV off, or 0.43 without Cr on BN, which was 2.2 eV too low. Three more were stopped unfinished.", "properties": {"electron barrier": {"bar": "missed, with an error in a change of substrate of 0.63 eV, against a bar of 0.40 and 1.31 for predicting no change", "least_change_taken_as_resolved": "0.65 eV"}, "hole barrier": {"bar": "missed, with an error in a change of substrate of 0.80 eV, against a bar of 0.40 and 1.71 for predicting no change", "least_change_taken_as_resolved": "0.8 eV"}}, "failed": {"a barrier's change between two metals on one substrate": "an error of 0.44 eV, against a bar of 0.40 and 0.38 for predicting no change", "work of separation": "an error in a change of 1.04 J/m², against a bar of 0.45 and 0.54 for predicting no change"}}, "known_limit": "Against measurements of liquid metals on crystals with a gap, this method's works of separation did worse than predicting no change. They are those of ideal, clean faces, and can be many times the measured ones, above all on diamond, SiC and nitrides.", "warnings": ["Nothing tests how far the two crystals would react in time, or whether this interface could be grown. Other faces, endings or oxygen contents can give very different values."], "caution": "Some of these results are doubtful; see the notes after them.", "substrate": {"formula": "HfSe3", "space_group": "P2_1/m", "lattice_lengths_A": [5.377, 3.723, 9.495], "face": "(001)", "cells_in_the_ending": 1, "outer_planes_before_relaxing": "Se₂, Hf at 1.6 Å, Se at 2.6 Å", "on_the_relaxed_bare_face": "each element's outermost atom lies at a depth of 0.0 Å for Se and 1.6 Å for Hf", "hse06_gap_eV": 0.83, "r2scan_rvv10_gap_without_spin_orbit_coupling_eV": 0.45, "spin_orbit_coupling_included": true, "bare_ionisation_energy_eV": 5.64, "bare_electron_affinity_eV": 4.81}, "film": {"formula": "ZrNi3", "space_group": "P6_3/mmc", "lattice_lengths_A": [5.248, 5.248, 4.263], "face": "(0001)", "cells_in_the_ending": 1, "outer_planes_before_relaxing": "ZrNi₃, ZrNi₃ at 2.1 Å", "on_the_relaxed_bare_face": "each element's outermost atom lies at a depth of 0.0 Å for Zr and 0.0 Å for Ni", "note": "The lattice lengths are the unstrained crystal's, and the bare levels the strained film's.", "bare_work_function_eV": 4.69}, "fit": "4 cells of ZrNi₃(0001) on 5 of HfSe₃(001), with [11-20] along [100], in 100.1 Å² and 216 atoms; the film is strained by +2.4% and +2.4% in the plane and −2.1% along its normal", "values": {"electron_barrier_eV": 0.0, "hole_barrier_eV": 0.83, "work_of_separation_J_per_m2": 1.87, "shortest_distance_across_A": 2.32, "interface_dipole_eV": -0.12}, "standard_errors": {"electron_barrier_eV": 0.2, "hole_barrier_eV": 0.2, "interface_dipole_eV": 0.2}, "definitions": {"electron_barrier_eV": "The substrate's conduction edge less the Fermi level.", "hole_barrier_eV": "The Fermi level less the substrate's valence edge.", "work_of_separation_J_per_m2": "The energy to part the interface into two relaxed slabs, with the film still strained.", "shortest_distance_across_A": "The shortest distance between an atom of the substrate and one of the film.", "interface_dipole_eV": "How far joining raises the film's levels against the substrate's, from where a common vacuum level puts them.", "standard_errors": "Rough allowances for tied endings, a field in a slab, charge in r²SCAN's bands or a semimetal's gap on the k-mesh. They aren't statistical, and leave out the method's own error."}, "search": ["the learned potential PET-MAD, with D3's dispersion, relaxed 32 placings, and has a work of separation of 2.08 J/m² for this one", "HfSe₃ ends, before relaxing and in one cell of its face, in Se₂, Hf at 1.6 Å, Se at 2.6 Å", "ZrNi₃ ends, before relaxing and in one cell of its face, in ZrNi₃, ZrNi₃ at 2.1 Å"], "other_endings": [], "bonding": "shortest distance across 2.32 Å (Ni–Se, the film's atom first); contacts within 1.17 times their covalent radii and 0.7 Å of both atoms' shortest: Ni–Se 14.0 per nm² at 2.32–2.73 Å, Zr–Se 8.0 per nm² at 2.72–3.00 Å, Zr–Hf 1.0 per nm² at 3.57 Å", "structure": {"cell_A": [[0.0, 5.377, 0.0], [-18.615, 0.0, 0.0], [0.0, 0.0, 51.2]], "symbols": "Se Se Hf Se Se Hf Se Se Se Se Hf Se Se Hf Se Se Se Se Hf Se Se Hf Se Se Se Se Hf Se Se Hf Se Se Se Se Hf Se Se Hf Se Se Se Se Hf Se Se Hf Se Se Se Se Hf Se Se Hf Se Se Se Se Hf Se Se Hf Se Se Se Se Hf Se Se Hf Se Se Se Se Hf Se Se Hf Se Se Se Se Hf Se Se Hf Se Se Se Se Hf Se Se Hf Se Se Se Se Hf Se Se Hf Se Se Se Se Hf Se Se Hf Se Se Se Se Hf Se Se Hf Se Se Zr Ni Ni Ni Zr Ni Ni Ni Zr Ni Ni Ni Zr Ni Ni Ni Zr Ni Ni Ni Zr Ni Ni Ni Zr Ni Ni Ni Zr Ni Ni Ni Zr Ni Ni Ni Zr Ni Ni Ni Zr Ni Ni Ni Zr Ni Ni Ni Zr Ni Ni Ni Zr Ni Ni Ni Zr Ni Ni Ni Zr Ni Ni Ni Zr Ni Ni Ni Zr Ni Ni Ni Zr Ni Ni Ni Zr Ni Ni Ni Zr Ni Ni Ni Zr Ni Ni Ni Zr Ni Ni Ni Zr Ni Ni Ni", "substrate_atoms": 120, "positions_from_the_learned_potential_A": [[-13.96, 5.16, 6.86], [-13.97, 2.14, 6.88], [-12.1, 0.96, 8.48], [-12.1, 3.65, 9.47], [-13.96, 0.96, 10.45], [-13.96, 3.65, 11.43], [-12.1, 2.45, 13.03], [-12.1, 4.82, 13.06], [-13.96, 1.01, 16.27], [-13.96, 3.38, 16.31], [-12.1, 2.18, 17.9], [-12.1, 4.88, 18.88], [-13.96, 2.18, 19.87], [-13.96, 4.88, 20.85], [-12.1, 3.68, 22.45], [-12.1, 0.67, 22.48], [-13.96, 2.24, 25.69], [-13.96, 4.61, 25.72], [-12.1, 3.42, 27.32], [-12.11, 0.73, 28.35], [-13.95, 3.42, 29.31], [-13.97, 0.73, 30.31], [-12.07, 4.77, 31.91], [-12.07, 2.07, 31.91], [-10.24, 5.16, 6.86], [-10.24, 2.14, 6.88], [-8.38, 0.96, 8.48], [-8.38, 3.65, 9.47], [-10.24, 0.96, 10.45], [-10.24, 3.65, 11.43], [-8.38, 2.45, 13.03], [-8.38, 4.82, 13.06], [-10.24, 1.01, 16.27], [-10.24, 3.38, 16.31], [-8.38, 2.18, 17.9], [-8.38, 4.88, 18.88], [-10.24, 2.18, 19.87], [-10.24, 4.88, 20.85], [-8.38, 3.68, 22.45], [-8.38, 0.67, 22.48], [-10.24, 2.24, 25.69], [-10.24, 4.61, 25.72], [-8.38, 3.42, 27.32], [-8.38, 0.73, 28.35], [-10.26, 3.42, 29.28], [-10.25, 0.73, 30.29], [-8.39, 4.75, 31.76], [-8.38, 2.1, 31.76], [-6.51, 5.16, 6.86], [-6.52, 2.14, 6.88], [-4.66, 0.96, 8.48], [-4.65, 3.65, 9.47], [-6.52, 0.96, 10.45], [-6.52, 3.65, 11.43], [-4.65, 2.45, 13.03], [-4.65, 4.82, 13.06], [-6.52, 1.01, 16.27], [-6.52, 3.38, 16.31], [-4.65, 2.18, 17.9], [-4.65, 4.88, 18.88], [-6.52, 2.18, 19.87], [-6.52, 4.88, 20.85], [-4.65, 3.68, 22.45], [-4.65, 0.67, 22.48], [-6.52, 2.24, 25.69], [-6.52, 4.61, 25.72], [-4.65, 3.42, 27.32], [-4.65, 0.73, 28.34], [-6.5, 3.42, 29.28], [-6.5, 0.73, 30.3], [-4.66, 4.76, 31.88], [-4.66, 2.07, 31.88], [-2.79, 5.16, 6.86], [-2.8, 2.14, 6.88], [-0.93, 0.96, 8.48], [-0.93, 3.65, 9.47], [-2.79, 0.96, 10.45], [-2.79, 3.65, 11.43], [-0.93, 2.45, 13.03], [-0.93, 4.82, 13.06], [-2.79, 1.01, 16.27], [-2.79, 3.38, 16.31], [-0.93, 2.18, 17.9], [-0.93, 4.88, 18.88], [-2.79, 2.18, 19.87], [-2.79, 4.88, 20.85], [-0.93, 3.68, 22.45], [-0.93, 0.67, 22.48], [-2.79, 2.24, 25.69], [-2.79, 4.61, 25.72], [-0.93, 3.42, 27.32], [-0.94, 0.73, 28.32], [-2.79, 3.42, 29.29], [-2.78, 0.73, 30.28], [-0.9, 4.75, 31.79], [-0.9, 2.09, 31.79], [-17.68, 5.16, 6.86], [-17.69, 2.14, 6.88], [-15.83, 0.96, 8.48], [-15.82, 3.65, 9.47], [-17.69, 0.96, 10.45], [-17.68, 3.65, 11.43], [-15.82, 2.45, 13.03], [-15.82, 4.82, 13.06], [-17.68, 1.01, 16.27], [-17.68, 3.38, 16.31], [-15.82, 2.18, 17.9], [-15.82, 4.88, 18.88], [-17.68, 2.18, 19.87], [-17.68, 4.88, 20.85], [-15.82, 3.68, 22.45], [-15.82, 0.67, 22.48], [-17.68, 2.24, 25.69], [-17.68, 4.61, 25.72], [-15.82, 3.42, 27.32], [-15.79, 0.73, 28.33], [-17.68, 3.42, 29.26], [-17.68, 0.73, 30.26], [-15.86, 4.74, 31.81], [-15.86, 2.1, 31.81], [-11.46, 0.74, 44.32], [-13.8, 2.07, 44.34], [-11.45, 3.42, 44.34], [-13.8, 4.78, 44.34], [-13.01, 3.42, 42.3], [-10.62, 2.18, 42.32], [-13.13, 0.73, 42.32], [-10.63, 4.66, 42.32], [-11.46, 0.73, 40.24], [-13.86, 1.96, 40.23], [-11.33, 3.42, 40.22], [-13.86, 4.88, 40.22], [-13.02, 3.42, 38.14], [-10.62, 2.19, 38.14], [-13.14, 0.73, 38.15], [-10.62, 4.65, 38.14], [-11.48, 0.73, 36.09], [-13.89, 1.93, 36.04], [-11.38, 3.42, 36.04], [-13.89, 4.91, 36.04], [-13.09, 3.42, 34.11], [-10.71, 2.1, 33.99], [-13.03, 0.73, 33.9], [-10.71, 4.74, 33.98], [-6.81, 3.42, 44.32], [-9.14, 4.75, 44.34], [-6.8, 0.73, 44.34], [-9.14, 2.09, 44.34], [-8.36, 0.73, 42.3], [-5.97, 4.87, 42.32], [-8.48, 3.42, 42.32], [-5.97, 1.97, 42.32], [-6.81, 3.42, 40.24], [-9.2, 4.65, 40.23], [-6.67, 0.73, 40.22], [-9.2, 2.2, 40.22], [-8.36, 0.73, 38.11], [-5.97, 4.87, 38.14], [-8.5, 3.42, 38.12], [-5.97, 1.97, 38.14], [-6.81, 3.42, 36.05], [-9.25, 4.62, 36.01], [-6.61, 0.74, 36.05], [-9.25, 2.22, 36.01], [-8.32, 0.73, 34.12], [-5.94, 4.84, 34.0], [-8.44, 3.42, 33.88], [-5.94, 2.01, 34.0], [-2.15, 0.74, 44.32], [-4.49, 2.07, 44.34], [-2.14, 3.42, 44.34], [-4.49, 4.78, 44.34], [-3.7, 3.42, 42.3], [-1.32, 2.18, 42.32], [-3.83, 0.73, 42.32], [-1.32, 4.66, 42.32], [-2.15, 0.73, 40.24], [-4.55, 1.96, 40.23], [-2.02, 3.42, 40.22], [-4.55, 4.88, 40.22], [-3.7, 3.42, 38.15], [-1.3, 2.19, 38.16], [-3.84, 0.73, 38.16], [-1.3, 4.65, 38.16], [-2.14, 0.73, 36.12], [-4.51, 1.97, 36.07], [-1.94, 3.42, 36.09], [-4.51, 4.88, 36.07], [-3.63, 3.42, 34.11], [-1.28, 2.16, 34.07], [-3.73, 0.73, 33.98], [-1.28, 4.68, 34.07], [-16.11, 3.42, 44.32], [-18.45, 4.75, 44.34], [-16.1, 0.73, 44.34], [-18.45, 2.09, 44.34], [-17.66, 0.73, 42.3], [-15.28, 4.87, 42.32], [-17.79, 3.42, 42.32], [-15.28, 1.97, 42.32], [-16.12, 3.42, 40.24], [-18.51, 4.65, 40.23], [-15.98, 0.73, 40.22], [-18.51, 2.2, 40.22], [-17.66, 0.73, 38.18], [-15.27, 4.89, 38.16], [-17.81, 3.42, 38.16], [-15.27, 1.95, 38.16], [-16.11, 3.42, 36.17], [-18.45, 4.72, 36.06], [-16.07, 0.73, 36.05], [-18.45, 2.13, 36.06], [-17.67, 0.73, 33.83], [-15.32, 4.85, 34.06], [-17.64, 3.42, 34.13], [-15.32, 2.0, 34.06]], "relaxed_positions_A": [[-13.96, 5.16, 6.86], [-13.97, 2.14, 6.88], [-12.1, 0.96, 8.48], [-12.1, 3.65, 9.47], [-13.96, 0.96, 10.45], [-13.96, 3.65, 11.43], [-12.1, 2.45, 13.03], [-12.1, 4.82, 13.06], [-13.96, 1.01, 16.27], [-13.96, 3.38, 16.31], [-12.1, 2.18, 17.9], [-12.1, 4.88, 18.88], [-13.96, 2.18, 19.87], [-13.96, 4.88, 20.85], [-12.1, 3.68, 22.45], [-12.1, 0.67, 22.48], [-13.96, 2.24, 25.69], [-13.96, 4.61, 25.72], [-12.1, 3.42, 27.32], [-12.13, 0.73, 28.36], [-13.96, 3.42, 29.32], [-14.01, 0.73, 30.38], [-12.04, 4.78, 31.91], [-12.04, 2.06, 31.91], [-10.24, 5.16, 6.86], [-10.24, 2.14, 6.88], [-8.38, 0.96, 8.48], [-8.38, 3.65, 9.47], [-10.24, 0.96, 10.45], [-10.24, 3.65, 11.43], [-8.38, 2.45, 13.03], [-8.38, 4.82, 13.06], [-10.24, 1.01, 16.27], [-10.24, 3.38, 16.31], [-8.38, 2.18, 17.9], [-8.38, 4.88, 18.88], [-10.24, 2.18, 19.87], [-10.24, 4.88, 20.85], [-8.38, 3.68, 22.45], [-8.38, 0.67, 22.48], [-10.24, 2.24, 25.69], [-10.24, 4.61, 25.72], [-8.38, 3.42, 27.32], [-8.38, 0.73, 28.3], [-10.26, 3.42, 29.26], [-10.23, 0.73, 30.26], [-8.38, 4.74, 31.7], [-8.38, 2.1, 31.69], [-6.51, 5.16, 6.86], [-6.52, 2.14, 6.88], [-4.66, 0.96, 8.48], [-4.65, 3.65, 9.47], [-6.52, 0.96, 10.45], [-6.52, 3.65, 11.43], [-4.65, 2.45, 13.03], [-4.65, 4.82, 13.06], [-6.52, 1.01, 16.27], [-6.52, 3.38, 16.31], [-4.65, 2.18, 17.9], [-4.65, 4.88, 18.88], [-6.52, 2.18, 19.87], [-6.52, 4.88, 20.85], [-4.65, 3.68, 22.45], [-4.65, 0.67, 22.48], [-6.52, 2.24, 25.69], [-6.52, 4.61, 25.72], [-4.65, 3.42, 27.32], [-4.63, 0.73, 28.34], [-6.51, 3.42, 29.25], [-6.52, 0.73, 30.25], [-4.72, 4.76, 31.85], [-4.72, 2.07, 31.85], [-2.79, 5.16, 6.86], [-2.8, 2.14, 6.88], [-0.93, 0.96, 8.48], [-0.93, 3.65, 9.47], [-2.79, 0.96, 10.45], [-2.79, 3.65, 11.43], [-0.93, 2.45, 13.03], [-0.93, 4.82, 13.06], [-2.79, 1.01, 16.27], [-2.79, 3.38, 16.31], [-0.93, 2.18, 17.9], [-0.93, 4.88, 18.88], [-2.79, 2.18, 19.87], [-2.79, 4.88, 20.85], [-0.93, 3.68, 22.45], [-0.93, 0.67, 22.48], [-2.79, 2.24, 25.69], [-2.79, 4.61, 25.72], [-0.93, 3.42, 27.32], [-0.97, 0.73, 28.33], [-2.8, 3.42, 29.3], [-2.78, 0.73, 30.36], [-0.88, 4.74, 31.78], [-0.88, 2.09, 31.78], [-17.68, 5.16, 6.86], [-17.69, 2.14, 6.88], [-15.83, 0.96, 8.48], [-15.82, 3.65, 9.47], [-17.69, 0.96, 10.45], [-17.68, 3.65, 11.43], [-15.82, 2.45, 13.03], [-15.82, 4.82, 13.06], [-17.68, 1.01, 16.27], [-17.68, 3.38, 16.31], [-15.82, 2.18, 17.9], [-15.82, 4.88, 18.88], [-17.68, 2.18, 19.87], [-17.68, 4.88, 20.85], [-15.82, 3.68, 22.45], [-15.82, 0.67, 22.48], [-17.68, 2.24, 25.69], [-17.68, 4.61, 25.72], [-15.82, 3.42, 27.32], [-15.78, 0.73, 28.32], [-17.68, 3.42, 29.25], [-17.68, 0.73, 30.24], [-15.91, 4.74, 31.8], [-15.91, 2.1, 31.8], [-11.44, 0.73, 44.33], [-13.78, 2.06, 44.35], [-11.43, 3.42, 44.35], [-13.78, 4.78, 44.35], [-12.99, 3.42, 42.3], [-10.61, 2.18, 42.33], [-13.12, 0.73, 42.33], [-10.61, 4.66, 42.33], [-11.45, 0.73, 40.25], [-13.84, 1.96, 40.23], [-11.31, 3.42, 40.23], [-13.84, 4.88, 40.23], [-13.01, 3.42, 38.15], [-10.62, 2.18, 38.14], [-13.11, 0.73, 38.14], [-10.62, 4.66, 38.14], [-11.46, 0.73, 36.08], [-13.86, 1.93, 36.03], [-11.37, 3.42, 36.04], [-13.86, 4.91, 36.03], [-13.07, 3.42, 34.08], [-10.67, 2.09, 34.01], [-13.0, 0.73, 33.87], [-10.67, 4.75, 34.01], [-6.79, 3.42, 44.33], [-9.13, 4.75, 44.35], [-6.78, 0.73, 44.35], [-9.13, 2.09, 44.35], [-8.34, 0.73, 42.3], [-5.95, 4.87, 42.33], [-8.46, 3.42, 42.33], [-5.96, 1.97, 42.33], [-6.79, 3.42, 40.25], [-9.19, 4.65, 40.23], [-6.66, 0.73, 40.23], [-9.19, 2.19, 40.23], [-8.35, 0.73, 38.13], [-5.95, 4.88, 38.15], [-8.48, 3.42, 38.13], [-5.95, 1.97, 38.15], [-6.79, 3.42, 36.07], [-9.22, 4.64, 36.02], [-6.61, 0.73, 36.05], [-9.22, 2.2, 36.02], [-8.29, 0.73, 34.04], [-5.93, 4.83, 34.04], [-8.38, 3.42, 34.0], [-5.93, 2.01, 34.04], [-2.14, 0.73, 44.33], [-4.47, 2.06, 44.35], [-2.13, 3.42, 44.35], [-4.47, 4.78, 44.35], [-3.69, 3.42, 42.3], [-1.3, 2.18, 42.33], [-3.81, 0.73, 42.33], [-1.3, 4.66, 42.33], [-2.14, 0.73, 40.25], [-4.53, 1.96, 40.23], [-2.0, 3.42, 40.23], [-4.53, 4.88, 40.23], [-3.68, 3.42, 38.17], [-1.29, 2.19, 38.16], [-3.81, 0.73, 38.16], [-1.29, 4.65, 38.16], [-2.13, 0.73, 36.11], [-4.49, 1.99, 36.06], [-1.96, 3.42, 36.07], [-4.49, 4.86, 36.06], [-3.61, 3.42, 34.06], [-1.3, 2.14, 34.07], [-3.71, 0.73, 34.0], [-1.3, 4.7, 34.07], [-16.1, 3.42, 44.33], [-18.43, 4.75, 44.35], [-16.09, 0.73, 44.35], [-18.43, 2.09, 44.35], [-17.65, 0.73, 42.3], [-15.26, 4.87, 42.33], [-17.77, 3.42, 42.33], [-15.26, 1.97, 42.33], [-16.1, 3.42, 40.25], [-18.49, 4.65, 40.23], [-15.96, 0.73, 40.23], [-18.49, 2.19, 40.23], [-17.65, 0.73, 38.17], [-15.25, 4.89, 38.15], [-17.78, 3.42, 38.15], [-15.25, 1.95, 38.15], [-16.1, 3.42, 36.14], [-18.45, 4.7, 36.05], [-16.06, 0.73, 36.04], [-18.45, 2.14, 36.05], [-17.68, 0.73, 33.8], [-15.31, 4.83, 34.05], [-17.62, 3.42, 34.13], [-15.31, 2.01, 34.05]], "largest_force_eV_per_A": 0.025}, "notes_on_the_results": {"warnings": ["The Fermi level has reached r²SCAN's own conduction band, whose carriers hold it back, so the barriers are less sure. The edges are read just behind the relaxed atoms."]}, "run_times": ["structure search with the learned potential PET-MAD and D3 (216 atoms): 264 s on 16 vCPUs (AMD EPYC).", "r²SCAN+rVV10 potentials and edges of a bulk crystal in our DFT code (8 atoms): 6 s on 16 vCPUs (AMD EPYC).", "HSE06 band edges of a bulk crystal in our DFT code (8 atoms): 15 s on 16 vCPUs (AMD EPYC).", "r²SCAN+rVV10 relaxation of a slab in our DFT code (216 atoms): 1,902 s on 60 vCPUs (Intel Xeon).", "r²SCAN+rVV10 single point of a slab in our DFT code (216 atoms): 660 s on 60 vCPUs (Intel Xeon).", "r²SCAN+rVV10 relaxation of a slab in our DFT code, 2 runs (96 to 120 atoms): 253 to 318 s each on 16 vCPUs (AMD EPYC, Intel Xeon).", "r²SCAN+rVV10 single point of a slab in our DFT code, 2 runs (96 to 120 atoms): 181 to 266 s each on 16 vCPUs (AMD EPYC, Intel Xeon).", "r²SCAN+rVV10 relaxation of a slab in our DFT code, with no result as it stopped with an error, 2 runs: 3,023 to 4,183 s each on 16 vCPUs (Intel Xeon)."]}